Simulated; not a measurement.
{"formula": "Ni6Cu5Si", "space_group": "Cmmm", "property": "Bader charges", "method": {"name": "r²SCAN, with Bader's analysis of the density", "program": "our DFT code", "known_error": "In our tests on over 100 crystals, our DFT code's and VASP's mean charges of an element differed by 0.01 e in the median, and by about 0.3 e at most, in perchlorates, where our DFT code's match a calculation with all the electrons."}, "notes": ["A Bader charge is not an oxidation state: in a salt it's usually smaller, and in an alloy it also counts how the atoms share the space.", "Our own script averages the atoms' charges, and gives any maximum of the density on a bond between two like atoms of a non-metal or metalloid to those atoms.", "Electrons between the atoms, as in an electride, count as an atom's unless the density has a maximum there."], "structure": {"cell": {"a": 3.94, "b": 11.831, "c": 5.573}, "sites": [["Ni", "4k", 0, 0, 0.2638], ["Ni", "8n", 0, 0.3403, 0.2561], ["Cu", "2b", 0.5, 0, 0], ["Cu", "4i", 0, 0.1692, 0], ["Cu", "4j", 0, 0.1731, 0.5], ["Si", "2c", 0.5, 0, 0.5]], "relaxed_in": "r²SCAN", "starting_structure": "a guess, made by putting other elements into a known structure and scaling its cell"}, "values": {"mean_charges_e": {"Ni": -0.12, "Cu": 0.04, "Si": 0.52}, "mean_basin_volumes_Å3": {"Ni": 11.0, "Cu": 10.7, "Si": 10.5}}, "ground_state": {"method": "r²SCAN", "program": "our DFT code", "energy_above_hull_meV_per_atom": 57, "magnetic_order": "none"}, "run_times": {"this_property": ["Our DFT code, r²SCAN single point with Bader charges (12 atoms, 648 k-points): 95 s on 4 vCPUs (Intel Xeon)."]}}